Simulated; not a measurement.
{"title": "Diffusion of V through HfN, as an interstitial", "series": ["Guests in HfN, between the sites", "V in conducting nitrides, between the sites"], "method": "Plane-wave PAW DFT in our DFT code, in a neutral periodic cell of the ideal crystal, of fixed size, at 0 K, with no zero-point energy or spin–orbit coupling. The learned potential PET-OMat-S 1.0 proposed starting structures, and gives none of the values. r²SCAN relaxed them with quicker settings: a 2×2×2 k-mesh, a smearing of 0.2 eV, coarser grids, larger cores for a host's late metals, and plane waves that fade out around 390 eV. r²SCAN's energies are single points at those structures, on a 6×6×6 mesh (interpolated from a coarser one) with that cutoff at 510 eV and a search for lower electronic and magnetic states, and are extrapolated from a smearing of 0.1 eV to none. PBEsol, RPBE and optB86b-vdW gave single points on the coarse mesh, with spin only where r²SCAN has moments and with those structures stretched to each one's own lattice, and take r²SCAN's correction for the mesh.", "search": "The potential found 6 forms and tried 38 paths between them. r²SCAN then made 8 relaxations, screened the saddles that could matter by single points, and made 2 climbing-image elastic bands, from bent starts. No saddle's vibrations were calculated. The search lets the guest push out a host atom that stays near, but adds no other defect to the ideal crystal. This is diffusion through the perfect lattice, while in a real film grain boundaries are often much faster.", "definitions": "The migration barrier is the highest saddle of the lowest path found on which the guest can travel without end, over the defect's lowest form. The highest saddle over the guest's own element is the solution energy plus the barrier. The guest comes from body-centred cubic V. A relaxation volume is by how much the defect would swell a free crystal, and directions are on the conventional cell's three axes.", "known_errors": "Interstitials' barriers in compounds haven't been checked against measurements. In tests, a final mesh 1.6 times as dense moved 9 barriers by 0.01 eV on average (0.4% of their size, and 0.03 eV at most), and 21 vacancies' formation energies by 0.03 eV on average (1.4% of their size, and 0.13 eV at most). Cells of twice the size moved 14 barriers by 0.09 eV on average (3.0% of their size, and 0.39 eV at most), and 12 vacancies' formation energies by 0.07 eV on average (2.3% of their size, and 0.29 eV at most). VASP in our DFT code's place moved 7 barriers by 0.01 eV on average (0.3% of their size, and 0.02 eV at most), and 4 vacancies' formation energies by 0.01 eV on average (0.3% of their size, and 0.02 eV at most). The search can miss a lower path or form. Of 53 routes that a test searched again, twice as hard and with other potentials, 4 ended with a saddle or a resting form over 0.1 eV lower, and 2 with one that much higher, by up to 23% of the barrier. ", "host": {"name": "HfN", "structure": "rock salt", "space_group": "Fm-3m (225)", "r²SCAN lattice constants, Å": [4.526, 4.526, 4.526], "r²SCAN bulk modulus, GPa": 282, "supercell": "128 sites, at least 12.8 Å from their images", "formation energy, eV per atom": {"r²SCAN": -1.88, "PBEsol": -1.88, "RPBE": -1.46, "optB86b-vdW": -1.88}, "r²SCAN mean Bader charges, e": {"Hf": 2.02, "N": -2.02}, "r²SCAN chemical potentials, in eV from the pure elements'": {"Hf-rich (where N vacancies cost nothing)": {"Hf": -0.43, "N": -3.33}, "N-rich (where Hf vacancies cost nothing)": {"Hf": -1.31, "N": -2.44}}}, "values": {"migration barrier, eV": {"r²SCAN": 0.88, "PBEsol": 0.8, "RPBE": 0.86, "optB86b-vdW": 0.8}, "solution energy, eV": {"r²SCAN": 8.57, "PBEsol": 8.54, "RPBE": 8.19, "optB86b-vdW": 8.38}, "highest saddle over the guest's own element, eV": {"r²SCAN": 9.45, "PBEsol": 9.34, "RPBE": 9.04, "optB86b-vdW": 9.19}, "directions": "That barrier is for travel in all three dimensions.", "agreement": "r²SCAN, PBEsol, RPBE and optB86b-vdW put the migration barrier from 0.80 to 0.88 eV, a spread of 9% of r²SCAN's value."}, "rates": {"about": "Each is log₁₀ of a rate in s⁻¹, as ν exp(−E/kT) with that functional's energy. ν is 12 THz, the frequency in a sine-shaped well of the limiting hop's r²SCAN height, length and mass. That leaves out the entropy and the number of equivalent hops, which can add two or more decades, and an error of 0.1 eV is 0.75 decades at 400 °C.", "one interstitial's passages over the highest saddle": {"100 °C": {"r²SCAN": 1.3, "PBEsol": 2.3, "RPBE": 1.5, "optB86b-vdW": 2.2}, "400 °C": {"r²SCAN": 6.5, "PBEsol": 7.1, "RPBE": 6.7, "optB86b-vdW": 7.1}, "800 °C": {"r²SCAN": 9.0, "PBEsol": 9.3, "RPBE": 9.1, "optB86b-vdW": 9.3}}}, "the lowest form, in r²SCAN": {"form": "The guest lies off the sites, 1.18 Å from the nearest. Empty or shared site: Hf (1.2 Å from the guest). An atom of Hf (2.1 Å from the guest) lies off the sites, 2.08 Å from an atom of N.", "guest's nearest atoms' distances, Å": {"N": [1.96, 1.96, 1.96], "Hf": [2.12, 2.52, 2.53, 2.53]}, "guest's Bader charge, e": 0.74, "guest's Bader volume, Å³": 9.3, "guest's moment, μB": 0.0, "relaxation volume, Å³": 20.4, "atoms around the guest (x y z from it, Å)": "N -1.77 0.59 0.58; N 0.59 -1.77 0.58; N 0.59 0.59 -1.78; Hf 1.23 1.23 1.22; Hf -1.72 -1.72 0.69; Hf -1.72 0.69 -1.72; Hf 0.69 -1.72 -1.72; N -1.63 -1.63 -1.64; Hf -1.52 0.68 2.87; Hf 0.68 -1.52 2.87; Hf -1.52 2.87 0.67; Hf 2.87 -1.53 0.67; Hf 0.68 2.87 -1.53; Hf 2.87 0.68 -1.53; N 0.74 0.73 3.18; N 3.19 0.73 0.73; N 0.73 3.19 0.73"}, "the highest saddle, in r²SCAN": {"on a hop in which": "the guest moves 0.74 Å", "guest's nearest atoms' distances, Å": {"N": [1.8, 2.08, 2.09, 2.15], "Hf": [2.27, 2.32, 2.34]}, "guest's Bader charge, e": 0.91, "guest's Bader volume, Å³": 8.3, "guest's moment, μB": 0.0, "relaxation volume, Å³": 19.3, "atoms around the guest (x y z from it, Å)": "N -0.89 1.00 1.21; N -0.77 -1.42 -1.30; N 1.43 0.82 -1.29; N 1.39 -1.35 0.92; Hf -1.05 1.12 -1.67; Hf -1.00 -1.72 1.19; Hf 1.73 1.05 1.18; Hf 1.55 -1.50 -1.39; Hf -3.07 0.85 0.96; Hf -0.82 3.16 0.98"}, "path": {"about": "Energies here are r²SCAN's with the quicker settings, over form A, which is the lowest with the final ones. These hops can be repeated without end, and each round advances the guest by 1.6 Å along [0 1 -1] on average.", "forms": {"A": {"energy, eV": 0.0, "form": "The guest lies off the sites, 1.18 Å from the nearest. Empty or shared site: Hf (1.2 Å from the guest). An atom of Hf (2.1 Å from the guest) lies off the sites, 2.08 Å from an atom of N."}, "B": {"energy, eV": 0.78, "form": "The guest lies off the sites, 1.51 Å from the nearest."}}, "hops": [{"from": "A", "to": "B", "in which": "the guest moves 0.74 Å", "top, eV": 0.78}, {"from": "B", "to": "A", "in which": "the guest moves 0.74 Å", "top, eV": 0.78}, {"from": "A", "to": "A", "in which": "the guest moves 1.36 Å and an atom of Hf moves 1.09 Å", "top, eV": 0.84}]}, "run_times": ["r²SCAN relaxation of the perfect supercell, in our DFT code (128 atoms): 129 s on 16 vCPUs (AMD EPYC).", "r²SCAN single points at the full cutoff, on the fine mesh with a search for lower electronic states, and on the coarse mesh, in our DFT code, 4 runs (128 to 129 atoms): 49 to 54 s each on one H100.", "single points in PBEsol, RPBE, optB86b-vdW, in our DFT code (128 atoms): 206 s on 8 vCPUs (AMD EPYC).", "relaxations of a reference crystal or molecule in each functional, in our DFT code, 8 runs (1 to 2 atoms): 8 to 22 s each on 8 vCPUs (AMD EPYC).", "a search for forms and paths with the learned potential PET-OMat-S 1.0, which only proposes structures (129 atoms): 696 s on 8 vCPUs (Intel Xeon).", "a stretch of the search for the lowest path, which is many r²SCAN relaxations and elastic bands, in our DFT code (129 atoms): 251 s on one H100.", "single points in PBEsol, RPBE, optB86b-vdW, in our DFT code (129 atoms): 32 s on one H100."]}